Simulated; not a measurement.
{"material": "P6₃/mmc CrSb(0001) on P2₁2₁2₁ BaSiO₃(001)", "family": "metals on semiconductors and insulators", "design": {"substrate": "BaSiO3", "film": "CrSb", "fit": 1}, "method": "One abrupt interface between two stoichiometric slabs in vacuum, at 0 K, with the film strained to the substrate. Indices are on the axes of each space group's standard setting. Each crystal was relaxed beforehand in r²SCAN+rVV10 in VASP. The learned potential PET-MAD ranked its faces and endings, and with D3 chose the arrangement, and but for magnetic metals and some other magnets set the film's thinning and inner displacements and each slab's far face, which DFT holds as they are. r²SCAN+rVV10 in our DFT code (PAW, 480 eV, dipole correction) relaxed up to 6 Å on each side of the interface, and the same atoms of each slab alone, for up to three pairs of endings. The values are those of the pair with the highest work of separation less the cost of its two cuts, which is the potential's less what the bare slabs gain in DFT. Band edges are those of the unstrained bulk crystals in HSE06, plus any spin–orbit shift from r²SCAN in VASP, lined up by the atoms' potentials in each slab's middle, and followed to the interface along any field there.", "check_against_measurements": {"summary": "The barriers were compared with published measurements on 249 pairs, whatever face was measured and with a pair's two barriers related by its measured gap, and were 0.45 eV off for electrons and 0.53 for holes (root mean square), with the largest misses on wide gaps. Their differences between two substrates under one metal beat predicting none, though for electrons only narrowly without the gaps of over 5 eV, but those between two metals on one substrate didn't: they were 0.44 eV off against 0.38, though 70% of those measured at 0.2 eV or more had the right sign. The works were compared with those of 62 pairs, mostly from liquid drops on ceramics or glass and then raised by 28% (the median by which the solid metals' calculated surface energies exceed their liquids' measured surface tensions), and were 0.76 J/m² too high on average, most of all on nitrides, SiC and diamond, and their differences were worse than predicting none (1.04 against 0.54 J/m²). The dipole is unchecked. Where two metals' barriers were calculated to differ by 0.65 eV or more, the measured difference was typically a third of that, so a ranking of metals is the calculation's, and may not hold in real contacts. The 25 electron barriers that were calculated at 0.6 eV or less, with 1.5 eV or more for holes, were 0.5 eV too low on average. About a fifth of the library was added after this comparison: most of its magnets, ordered alloys and semimetals, every crystal of over 24 atoms, and those with Pr, Nd or a noble gas. Eleven electron barriers with those metals, seven of them Cr's, were then 0.77 eV off, or 0.43 without Cr on BN, which was 2.2 eV too low. Three more were stopped unfinished.", "properties": {"electron barrier": {"bar": "missed, with an error in a change of substrate of 0.63 eV, against a bar of 0.40 and 1.31 for predicting no change", "least_change_taken_as_resolved": "0.65 eV"}, "hole barrier": {"bar": "missed, with an error in a change of substrate of 0.80 eV, against a bar of 0.40 and 1.71 for predicting no change", "least_change_taken_as_resolved": "0.8 eV"}}, "failed": {"a barrier's change between two metals on one substrate": "an error of 0.44 eV, against a bar of 0.40 and 0.38 for predicting no change", "work of separation": "an error in a change of 1.04 J/m², against a bar of 0.45 and 0.54 for predicting no change"}}, "known_limit": "Against measurements of liquid metals on crystals with a gap, this method's works of separation did worse than predicting no change. They are those of ideal, clean faces, and can be many times the measured ones, above all on diamond, SiC and nitrides.", "warnings": ["r²SCAN often makes a magnetic metal's moments too large, as it may CrSb's.", "Nothing tests how far the two crystals would react in time, or whether this interface could be grown. Other faces, endings or oxygen contents can give very different values."], "caution": "Some of these results are doubtful; see the notes after them.", "substrate": {"formula": "BaSiO3", "space_group": "P2_12_12_1", "lattice_lengths_A": [4.569, 5.577, 12.419], "face": "(001)", "cells_in_the_ending": 1, "outer_planes_before_relaxing": "O, Ba at 0.3 Å, SiO at 1.0 Å, O at 1.5 Å", "on_the_relaxed_bare_face": "each element's outermost atom lies at a depth of 0.0 Å for O, 0.3 Å for Ba and 1.1 Å for Si", "hse06_gap_eV": 6.46, "r2scan_rvv10_gap_without_spin_orbit_coupling_eV": 5.34, "spin_orbit_coupling_included": true, "bare_ionisation_energy_eV": 6.36, "bare_electron_affinity_eV": -0.09}, "film": {"formula": "CrSb", "space_group": "P6_3/mmc", "lattice_lengths_A": [4.161, 4.161, 5.501], "face": "(0001)", "cells_in_the_ending": 1, "outer_planes_before_relaxing": "Cr, Sb at 1.4 Å, Cr at 2.8 Å", "on_the_relaxed_bare_face": "each element's outermost atom lies at a depth of 0.0 Å for Cr and 1.3 Å for Sb", "space_group_note": "The group is that without the spins. The cell was relaxed in a magnetic order of lower symmetry.", "note": "The lattice lengths are the unstrained crystal's, and the bare levels the strained film's.", "bare_work_function_eV": 3.53}, "fit": "7 cells of CrSb(0001) on 4 of BaSiO₃(001), with [41-50] along [210], in 101.9 Å² and 190 atoms; the film is strained by +1.3% and −4.1% in the plane and +1.6% along its normal", "values": {"electron_barrier_eV": 1.21, "hole_barrier_eV": 5.25, "work_of_separation_J_per_m2": 0.93, "shortest_distance_across_A": 2.07, "interface_dipole_eV": 2.42}, "standard_errors": {}, "definitions": {"electron_barrier_eV": "The substrate's conduction edge less the Fermi level.", "hole_barrier_eV": "The Fermi level less the substrate's valence edge.", "work_of_separation_J_per_m2": "The energy to part the interface into two relaxed slabs, with the film still strained.", "shortest_distance_across_A": "The shortest distance between an atom of the substrate and one of the film.", "interface_dipole_eV": "How far joining raises the film's levels against the substrate's, from where a common vacuum level puts them."}, "search": ["the learned potential PET-MAD, with D3's dispersion, relaxed 64 placings of 2 pairs of endings, and has a work of separation of 1.34 J/m² for this one", "BaSiO₃ ends, before relaxing and in one cell of its face, in O, Ba at 0.3 Å, SiO at 1.0 Å, O at 1.5 Å", "CrSb ends, before relaxing and in one cell of its face, in Cr, Sb at 1.4 Å, Cr at 2.8 Å", "the potential has no spin, and was given V in place of Cr", "in the search, magnetic CrSb kept its bulk's structure throughout"], "other_endings": ["in the same DFT with CrSb ending in Sb, Cr at 1.4 Å, Sb at 2.8 Å, which ranks 0.34 J/m² behind: electron barrier 3.27 eV, hole barrier 3.19 eV, dipole +1.51 eV and work of separation 0.47 J/m², with a bare work function of 4.68 eV for CrSb and Sb–O nearest across (its joined cell's furthest atom, of Sb, moved 0.33 Å)"], "bonding": "shortest distance across 2.07 Å (Cr–O, the film's atom first); contacts within 1.17 times their covalent radii and 0.7 Å of both atoms' shortest: Cr–O 5.9 per nm² at 2.07–2.24 Å, Cr–Ba 1.0 per nm² at 3.27 Å, Sb–Ba 2.9 per nm² at 3.56–3.94 Å", "magnetism": ["bulk CrSb is antiferromagnetic, with 3.4 µB on Cr, which came lowest from 6 collinear starts in VASP's r²SCAN before it was relaxed, by 107 meV for each magnetic atom; longer and non-collinear orders weren't tried, and the real crystal's may differ", "in our DFT code's spheres, which differ from VASP's, its magnetic atoms nearest the interface have 3.2 to 3.7 µB on Cr, against 3.9 µB on Cr at the bare face; inside the slab they have 3.2 µB on Cr", "CrSb's cells are counted as magnetic ones, and its slab's moments needn't cancel", "with spins started as in the bulk, the joined cell has 28.1 µB, and its parts 28.7"], "moments_of_the_structures_atoms_bohr_magnetons": [-0.0, -0.0, -0.0, -0.0, -0.0, 0.0, 0.0, 0.0, 0.0, 0.0, 0.0, 0.0, 0.0, 0.0, 0.0, 0.0, 0.0, 0.0, 0.0, 0.0, 0.0, 0.0, 0.0, 0.0, 0.0, 0.0, 0.0, 0.0, 0.05, 0.02, -0.0, -0.0, 0.0, -0.0, 0.0, 0.0, 0.0, -0.0, 0.0, 0.0, 0.0, 0.0, 0.0, 0.0, 0.0, 0.0, 0.0, 0.0, 0.0, 0.0, 0.0, 0.0, 0.0, 0.0, 0.0, 0.0, 0.0, 0.0, 0.04, 0.01, -0.0, -0.0, 0.0, 0.0, -0.0, 0.0, -0.0, 0.0, 0.0, 0.0, 0.0, 0.0, 0.0, 0.0, 0.0, 0.0, -0.0, 0.0, 0.0, 0.0, 0.0, 0.0, 0.0, 0.0, -0.0, 0.0, 0.0, 0.02, 0.04, 0.02, -0.0, -0.0, 0.0, 0.0, 0.0, -0.0, -0.0, -0.0, 0.0, 0.0, 0.0, 0.0, 0.0, 0.0, 0.0, 0.0, 0.0, 0.0, 0.0, 0.0, 0.0, 0.0, 0.0, 0.0, -0.0, 0.0, 0.0, 0.01, 0.03, 0.01, -0.25, 3.11, 0.02, -3.19, -0.01, 3.17, 0.0, -3.18, -0.05, 3.21, -0.25, 3.11, 0.02, -3.19, -0.01, 3.17, -0.0, -2.92, -0.02, 3.25, -0.25, 3.11, 0.02, -3.19, -0.01, 3.18, 0.01, -2.98, 0.01, 3.19, -0.25, 3.11, 0.02, -3.18, -0.02, 3.19, -0.01, -2.87, -0.01, 3.18, -0.25, 3.1, 0.03, -3.19, -0.02, 3.17, 0.01, -2.98, -0.01, 3.49, -0.25, 3.11, 0.02, -3.19, -0.01, 3.18, 0.01, -2.97, -0.04, 3.67, -0.25, 3.11, 0.02, -3.19, -0.02, 3.15, 0.0, -2.91, -0.0, 3.32], "structure": {"cell_A": [[9.139, 5.577, 0.0], [-9.139, 5.577, 0.0], [0.0, 0.0, 44.8]], "symbols": "O Ba O Si O O Si O Ba O O Ba O Si O O Si O Ba O O Ba O Si O O Si O Ba O O Ba O Si O O Si O Ba O O Ba O Si O O Si O Ba O O Ba O Si O O Si O Ba O O Ba O Si O O Si O Ba O O Ba O Si O O Si O Ba O O Ba O Si O O Si O Ba O O Ba O Si O O Si O Ba O O Ba O Si O O Si O Ba O O Ba O Si O O Si O Ba O Sb Cr Sb Cr Sb Cr Sb Cr Sb Cr Sb Cr Sb Cr Sb Cr Sb Cr Sb Cr Sb Cr Sb Cr Sb Cr Sb Cr Sb Cr Sb Cr Sb Cr Sb Cr Sb Cr Sb Cr Sb Cr Sb Cr Sb Cr Sb Cr Sb Cr Sb Cr Sb Cr Sb Cr Sb Cr Sb Cr Sb Cr Sb Cr Sb Cr Sb Cr Sb Cr", "substrate_atoms": 120, "positions_from_the_learned_potential_A": [[-1.1, 7.85, 6.89], [5.83, 3.79, 7.18], [8.04, 5.15, 7.68], [-0.8, 6.7, 7.95], [-3.73, 6.75, 8.33], [-1.44, 7.09, 9.46], [-3.07, 7.23, 9.78], [-3.36, 8.8, 9.96], [-1.02, 10.11, 10.63], [-3.41, 6.24, 10.98], [-1.16, 9.01, 13.01], [-3.52, 7.33, 13.34], [-1.17, 6.02, 13.92], [-1.47, 10.05, 14.19], [6.05, 4.36, 14.56], [-0.81, 9.58, 15.65], [5.38, 3.89, 16.01], [-3.46, 7.92, 16.28], [-1.23, 6.61, 16.87], [5.7, 4.94, 17.19], [-1.16, 7.53, 19.59], [-3.39, 9.09, 19.32], [7.68, 5.03, 20.05], [-0.77, 6.59, 20.82], [-3.86, 6.21, 20.98], [-1.69, 6.67, 22.25], [-3.29, 7.09, 22.29], [-3.36, 8.65, 21.96], [-1.08, 9.77, 22.79], [-4.08, 6.66, 23.62], [3.47, 2.27, 6.89], [1.26, 3.79, 7.18], [3.47, 5.15, 7.68], [-5.37, 6.7, 7.95], [0.84, 1.17, 8.33], [-6.01, 7.09, 9.46], [1.5, 1.66, 9.78], [1.21, 3.23, 9.96], [3.54, 4.53, 10.63], [-7.98, 6.24, 10.98], [3.41, 3.43, 13.01], [1.05, 1.76, 13.34], [-5.74, 6.02, 13.92], [3.1, 4.47, 14.19], [1.48, 4.36, 14.56], [3.76, 4.01, 15.65], [0.81, 3.89, 16.01], [1.11, 2.34, 16.28], [-5.8, 6.61, 16.87], [1.13, 4.94, 17.19], [-5.66, 7.55, 19.43], [1.33, 3.6, 19.4], [3.73, 5.05, 20.27], [-5.43, 6.3, 20.4], [0.66, 0.64, 20.8], [-6.22, 6.45, 21.85], [1.36, 1.28, 22.16], [1.31, 2.87, 22.07], [3.59, 4.05, 22.83], [0.79, 0.54, 23.47], [3.47, 7.85, 6.89], [1.26, 9.37, 7.18], [-5.67, 5.15, 7.68], [3.77, 6.7, 7.95], [0.84, 6.75, 8.33], [3.13, 7.09, 9.46], [1.5, 7.23, 9.78], [1.21, 8.8, 9.96], [-5.59, 4.53, 10.63], [1.16, 6.24, 10.98], [3.41, 9.01, 13.01], [1.05, 7.33, 13.34], [3.4, 6.02, 13.92], [-6.04, 4.47, 14.19], [1.48, 9.93, 14.56], [-5.38, 4.01, 15.65], [0.81, 9.47, 16.01], [1.11, 7.92, 16.28], [3.34, 6.61, 16.87], [-8.01, 4.94, 17.19], [3.35, 7.57, 19.39], [1.2, 9.21, 19.38], [-5.69, 4.86, 19.78], [3.81, 6.62, 20.58], [0.61, 7.25, 21.49], [3.07, 6.85, 22.05], [1.62, 6.98, 22.79], [1.71, 8.33, 23.65], [-5.22, 4.24, 22.97], [1.32, 5.6, 23.57], [-1.1, 2.27, 6.89], [-3.31, 3.79, 7.18], [-1.1, 5.15, 7.68], [-0.8, 1.13, 7.95], [5.41, 6.75, 8.33], [-1.44, 1.52, 9.46], [6.07, 7.23, 9.78], [-3.36, 3.23, 9.96], [-1.02, 4.53, 10.63], [5.73, 6.24, 10.98], [-1.16, 3.43, 13.01], [5.62, 7.33, 13.34], [7.97, 6.02, 13.92], [-1.47, 4.47, 14.19], [-3.09, 4.36, 14.56], [-0.81, 4.01, 15.65], [-3.76, 3.89, 16.01], [-3.46, 2.34, 16.28], [-1.23, 1.03, 16.87], [-3.44, 4.94, 17.19], [-1.07, 2.09, 19.34], [-3.23, 3.76, 19.4], [-0.67, 5.03, 20.46], [-0.94, 0.92, 20.41], [5.3, 7.19, 21.11], [-1.49, 1.39, 21.93], [6.12, 7.09, 22.56], [-3.06, 2.91, 23.38], [-0.72, 4.06, 22.93], [5.74, 5.78, 23.42], [1.9, 2.17, 37.91], [-5.07, 6.95, 36.51], [3.64, 3.77, 35.12], [-5.07, 6.95, 33.72], [1.9, 2.17, 32.32], [-5.07, 6.95, 30.93], [3.64, 3.77, 29.53], [-5.07, 6.95, 28.13], [1.9, 2.17, 26.74], [-5.07, 6.95, 25.34], [-2.02, 1.38, 37.91], [0.16, 0.58, 36.51], [-0.28, 2.97, 35.12], [0.16, 0.58, 33.72], [-2.02, 1.38, 32.32], [0.16, 0.58, 30.93], [-0.28, 2.97, 29.53], [0.16, 0.58, 28.13], [-2.02, 1.38, 26.74], [0.16, 0.58, 25.34], [-0.71, 5.36, 37.91], [1.46, 4.56, 36.51], [1.03, 6.95, 35.12], [1.46, 4.56, 33.72], [-0.71, 5.36, 32.32], [1.46, 4.56, 30.93], [1.03, 6.95, 29.53], [1.46, 4.56, 28.13], [-0.71, 5.36, 26.74], [1.46, 4.56, 25.34], [3.2, 6.16, 37.91], [5.38, 5.36, 36.51], [4.94, 7.75, 35.12], [5.38, 5.36, 33.72], [3.2, 6.16, 32.32], [5.38, 5.36, 30.93], [4.94, 7.75, 29.53], [5.38, 5.36, 28.13], [3.2, 6.16, 26.74], [5.38, 5.36, 25.34], [-4.63, 4.56, 37.91], [-2.45, 3.77, 36.51], [-2.89, 6.16, 35.12], [-2.45, 3.77, 33.72], [-4.63, 4.56, 32.32], [-2.45, 3.77, 30.93], [-2.89, 6.16, 29.53], [-2.45, 3.77, 28.13], [-4.63, 4.56, 26.74], [-2.45, 3.77, 25.34], [-3.32, 8.55, 37.91], [-1.15, 7.75, 36.51], [-1.58, 10.14, 35.12], [-1.15, 7.75, 33.72], [-3.32, 8.55, 32.32], [-1.15, 7.75, 30.93], [-1.58, 10.14, 29.53], [-1.15, 7.75, 28.13], [-3.32, 8.55, 26.74], [-1.15, 7.75, 25.34], [0.59, 9.34, 37.91], [2.77, 8.55, 36.51], [-6.81, 5.36, 35.12], [2.77, 8.55, 33.72], [0.59, 9.34, 32.32], [2.77, 8.55, 30.93], [-6.81, 5.36, 29.53], [2.77, 8.55, 28.13], [0.59, 9.34, 26.74], [2.77, 8.55, 25.34]], "relaxed_positions_A": [[-1.1, 7.85, 6.89], [5.83, 3.79, 7.18], [8.04, 5.15, 7.68], [-0.8, 6.7, 7.95], [-3.73, 6.75, 8.33], [-1.44, 7.09, 9.46], [-3.07, 7.23, 9.78], [-3.36, 8.8, 9.96], [-1.02, 10.11, 10.63], [-3.41, 6.24, 10.98], [-1.16, 9.01, 13.01], [-3.52, 7.33, 13.34], [-1.17, 6.02, 13.92], [-1.47, 10.05, 14.19], [6.05, 4.36, 14.56], [-0.81, 9.58, 15.65], [5.38, 3.89, 16.01], [-3.46, 7.92, 16.28], [-1.23, 6.61, 16.87], [5.7, 4.94, 17.19], [-1.18, 7.55, 19.38], [-3.36, 9.27, 19.5], [7.91, 5.09, 19.95], [-0.76, 6.59, 20.6], [-3.74, 6.38, 20.8], [-1.55, 6.81, 22.06], [-3.18, 7.09, 22.23], [-3.37, 8.67, 22.1], [-1.11, 9.86, 23.09], [-3.79, 6.34, 23.5], [3.47, 2.27, 6.89], [1.26, 3.79, 7.18], [3.47, 5.15, 7.68], [-5.37, 6.7, 7.95], [0.84, 1.17, 8.33], [-6.01, 7.09, 9.46], [1.5, 1.66, 9.78], [1.21, 3.23, 9.96], [3.54, 4.53, 10.63], [-7.98, 6.24, 10.98], [3.41, 3.43, 13.01], [1.05, 1.76, 13.34], [-5.74, 6.02, 13.92], [3.1, 4.47, 14.19], [1.48, 4.36, 14.56], [3.76, 4.01, 15.65], [0.81, 3.89, 16.01], [1.11, 2.34, 16.28], [-5.8, 6.61, 16.87], [1.13, 4.94, 17.19], [-5.56, 7.68, 19.26], [1.35, 3.7, 19.52], [3.53, 5.11, 20.33], [-5.33, 6.46, 20.28], [0.8, 0.95, 20.62], [-6.07, 6.73, 21.74], [1.46, 1.42, 22.08], [1.29, 2.99, 22.18], [3.59, 4.16, 23.05], [1.01, 0.41, 23.23], [3.47, 7.85, 6.89], [1.26, 9.37, 7.18], [-5.67, 5.15, 7.68], [3.77, 6.7, 7.95], [0.84, 6.75, 8.33], [3.13, 7.09, 9.46], [1.5, 7.23, 9.78], [1.21, 8.8, 9.96], [-5.59, 4.53, 10.63], [1.16, 6.24, 10.98], [3.41, 9.01, 13.01], [1.05, 7.33, 13.34], [3.4, 6.02, 13.92], [-6.04, 4.47, 14.19], [1.48, 9.93, 14.56], [-5.38, 4.01, 15.65], [0.81, 9.47, 16.01], [1.11, 7.92, 16.28], [3.34, 6.61, 16.87], [-8.01, 4.94, 17.19], [3.32, 7.6, 19.25], [1.21, 9.34, 19.47], [-5.66, 5.01, 19.71], [3.74, 6.69, 20.49], [0.74, 7.1, 21.08], [3.13, 7.22, 21.95], [1.58, 7.09, 22.52], [1.32, 8.44, 23.35], [-5.56, 4.4, 23.04], [1.36, 5.71, 23.29], [-1.1, 2.27, 6.89], [-3.31, 3.79, 7.18], [-1.1, 5.15, 7.68], [-0.8, 1.13, 7.95], [5.41, 6.75, 8.33], [-1.44, 1.52, 9.46], [6.07, 7.23, 9.78], [-3.36, 3.23, 9.96], [-1.02, 4.53, 10.63], [5.73, 6.24, 10.98], [-1.16, 3.43, 13.01], [5.62, 7.33, 13.34], [7.97, 6.02, 13.92], [-1.47, 4.47, 14.19], [-3.09, 4.36, 14.56], [-0.81, 4.01, 15.65], [-3.76, 3.89, 16.01], [-3.46, 2.34, 16.28], [-1.23, 1.03, 16.87], [-3.44, 4.94, 17.19], [-1.08, 2.15, 19.21], [-3.2, 3.84, 19.51], [-0.82, 5.02, 20.3], [-0.84, 1.02, 20.32], [5.34, 7.05, 20.82], [-1.45, 1.48, 21.81], [6.1, 7.14, 22.3], [-3.26, 3.02, 22.96], [-0.79, 4.19, 23.05], [5.75, 5.87, 23.2], [1.82, 2.32, 37.81], [-5.15, 7.1, 36.41], [3.56, 3.91, 35.02], [-5.15, 7.1, 33.62], [1.82, 2.32, 32.22], [-5.15, 7.1, 30.83], [3.6, 3.88, 29.39], [-5.12, 7.13, 27.93], [1.99, 2.6, 26.3], [-4.84, 7.0, 25.17], [-2.1, 1.52, 37.81], [0.08, 0.73, 36.41], [-0.36, 3.12, 35.02], [0.08, 0.73, 33.62], [-2.1, 1.52, 32.22], [0.08, 0.73, 30.83], [-0.34, 3.1, 29.41], [0.24, 0.83, 28.06], [-1.9, 1.51, 26.71], [0.4, 0.76, 25.19], [-0.79, 5.51, 37.81], [1.38, 4.71, 36.41], [0.95, 7.1, 35.02], [1.38, 4.71, 33.62], [-0.79, 5.51, 32.22], [1.38, 4.71, 30.83], [0.94, 7.03, 29.42], [1.38, 4.71, 28.01], [-0.98, 5.3, 26.59], [1.34, 5.17, 25.33], [3.12, 6.3, 37.81], [5.3, 5.51, 36.41], [4.86, 7.9, 35.02], [5.3, 5.51, 33.62], [3.12, 6.3, 32.22], [5.3, 5.51, 30.83], [4.87, 7.82, 29.45], [5.4, 5.5, 28.05], [3.23, 6.35, 26.76], [5.46, 5.79, 25.25], [-4.71, 4.71, 37.81], [-2.53, 3.91, 36.41], [-2.97, 6.3, 35.02], [-2.53, 3.91, 33.62], [-4.71, 4.71, 32.22], [-2.53, 3.91, 30.83], [-2.99, 6.23, 29.4], [-2.65, 3.84, 28.01], [-4.96, 4.64, 26.55], [-3.04, 3.34, 25.17], [-3.4, 8.69, 37.81], [-1.23, 7.9, 36.41], [-1.66, 10.29, 35.02], [-1.23, 7.9, 33.62], [-3.4, 8.69, 32.22], [-1.23, 7.9, 30.83], [-1.6, 10.26, 29.41], [-1.29, 7.86, 28.06], [-3.36, 8.9, 26.39], [-1.05, 7.7, 25.53], [0.51, 9.49, 37.81], [2.69, 8.69, 36.41], [-6.89, 5.51, 35.02], [2.69, 8.69, 33.62], [0.51, 9.49, 32.22], [2.69, 8.69, 30.83], [-6.82, 5.48, 29.44], [2.63, 8.68, 28.1], [0.4, 9.62, 26.78], [2.2, 8.35, 25.33]], "largest_force_eV_per_A": 0.439}, "notes_on_the_results": {"warnings": ["Relaxation hadn't settled in the joined cell (0.44 eV/Å)."]}, "run_times": ["structure search with the learned potential PET-MAD and D3 (190 atoms): 617 s on 16 vCPUs (Intel Xeon).", "r²SCAN+rVV10 potentials and edges of a bulk crystal in our DFT code (20 atoms): 14 s on 16 vCPUs (AMD EPYC).", "HSE06 band edges of a bulk crystal in our DFT code (20 atoms): 12 s on 16 vCPUs (AMD EPYC).", "r²SCAN+rVV10 relaxation of a slab in our DFT code (190 atoms): 9,603 s on 16 vCPUs (AMD EPYC).", "r²SCAN+rVV10 relaxation of a slab in our DFT code (190 atoms): 6,953 s on 60 vCPUs (Intel Xeon).", "r²SCAN+rVV10 relaxation of a slab in our DFT code, 6 runs (70 to 190 atoms): 63 to 3,985 s each on 16 vCPUs (AMD EPYC, Intel Xeon).", "r²SCAN+rVV10 single point of a slab in our DFT code, 2 runs (190 atoms): 632 to 847 s each on 60 vCPUs (AMD EPYC).", "r²SCAN+rVV10 single point of a slab in our DFT code, 3 runs (70 to 120 atoms): 84 to 259 s each on 16 vCPUs (AMD EPYC, Intel Xeon)."]}